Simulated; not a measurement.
{"formula": "SrHf(PO4)2", "space_group": "C2/c", "property": "infrared spectrum", "method": {"name": "r²SCAN, from the harmonic vibrations at Γ and the Born charges", "program": "dft", "known_error": "In our tests of r²SCAN on 200 measured infrared and Raman lines of 41 crystals, half of the frequencies were within 1.6% and nine in ten within 7%, soft ones worst, but no intensity was compared with a measurement."}, "notes": ["By symmetry, the optical modes are 16Ag + 17Bg, seen in Raman spectra alone; and 18Au + 18Bu, seen in infrared spectra alone.", "Only a few kinds of bond are examined in naming a mode's motion, so it may also stretch others.", "The lines are at their harmonic, transverse frequencies. Stability away from Γ wasn't calculated. Intensities are areas, averaged over directions and for a mole of the formula as it's written. A relative one has the largest as 100, and is null where symmetry forbids the line. Brackets give the direction of the field that is absorbed. Only the main shares of the kinetic energy are given.", "The values leave out spin–orbit coupling.", "The remaining notes are on the crystal's structure and ground state.", "The gap in r²SCAN is typically 20 to 30% too narrow, by our tests."], "caution": "The crystal's structure or ground state is in some doubt; see the notes after the results.", "structure": {"cell": {"a": 16.957, "b": 5.293, "c": 8.345, "beta": 117.28}, "sites": [["Sr", "4e", 0, 0.6737, 0.25], ["Hf", "4c", 0.25, 0.25, 0], ["P", "8f", 0.1373, 0.2358, 0.2508], ["O", "8f", 0.0463, 0.2835, 0.0981], ["O", "8f", 0.1403, 0.0198, 0.8451], ["O", "8f", 0.1602, 0.4532, 0.3913], ["O", "8f", 0.2116, 0.2273, 0.1951]], "relaxed_in": "r²SCAN", "starting_structure": "a guess, made by putting other elements into another crystal's structure, and relaxing or resizing it with learned potentials"}, "values": {"infrared_active_lines": 36, "strongest_line_cm-1": 940, "its_intensity_km_per_mol": 2666, "total_intensity_km_per_mol": 10396, "highest_polar_longitudinal_frequency_cm-1": 1205, "lines": [{"frequency_cm-1": 60, "symmetry": "Bu (⊥ b)", "relative_intensity": 0, "raman_active": false, "kinetic_energy": "Hf 67%, O 23%"}, {"frequency_cm-1": 78, "symmetry": "Ag", "relative_intensity": null, "raman_active": true, "kinetic_energy": "Sr 77%, O 20%"}, {"frequency_cm-1": 82, "symmetry": "Bu (⊥ b)", "relative_intensity": 1, "raman_active": false, "kinetic_energy": "Sr 73%, Hf 18%"}, {"frequency_cm-1": 94, "symmetry": "Bg", "relative_intensity": null, "raman_active": true, "kinetic_energy": "O 74%, P 17%"}, {"frequency_cm-1": 95, "symmetry": "Au (∥ b)", "relative_intensity": 0, "raman_active": false, "kinetic_energy": "Hf 56%, O 31%"}, {"frequency_cm-1": 98, "symmetry": "Au (∥ b)", "relative_intensity": 0, "raman_active": false, "kinetic_energy": "Sr 62%, Hf 25%"}, {"frequency_cm-1": 110, "symmetry": "Au (∥ b)", "relative_intensity": 2, "raman_active": false, "kinetic_energy": "O 81%", "motion": "turns PO₄ groups"}, {"frequency_cm-1": 118, "symmetry": "Bg", "relative_intensity": null, "raman_active": true, "kinetic_energy": "Sr 94%"}, {"frequency_cm-1": 137, "symmetry": "Au (∥ b)", "relative_intensity": 0, "raman_active": false, "kinetic_energy": "Hf 73%"}, {"frequency_cm-1": 139, "symmetry": "Bg", "relative_intensity": null, "raman_active": true, "kinetic_energy": "O 79%, Sr 17%", "motion": "turns PO₄ groups"}, {"frequency_cm-1": 142, "symmetry": "Ag", "relative_intensity": null, "raman_active": true, "kinetic_energy": "O 84%", "motion": "turns PO₄ groups"}, {"frequency_cm-1": 142, "symmetry": "Bu (⊥ b)", "relative_intensity": 6, "raman_active": false, "kinetic_energy": "O 55%, Sr 30%"}, {"frequency_cm-1": 143, "symmetry": "Bg", "relative_intensity": null, "raman_active": true, "kinetic_energy": "Sr 75%, O 23%"}, {"frequency_cm-1": 151, "symmetry": "Ag", "relative_intensity": null, "raman_active": true, "kinetic_energy": "O 70%, Sr 17%"}, {"frequency_cm-1": 156, "symmetry": "Au (∥ b)", "relative_intensity": 1, "raman_active": false, "kinetic_energy": "O 77%, P 16%"}, {"frequency_cm-1": 159, "symmetry": "Bu (⊥ b)", "relative_intensity": 1, "raman_active": false, "kinetic_energy": "O 93%", "motion": "turns PO₄ groups"}, {"frequency_cm-1": 172, "symmetry": "Bu (⊥ b)", "relative_intensity": 3, "raman_active": false, "kinetic_energy": "Sr 53%, O 30%, Hf 16%"}, {"frequency_cm-1": 191, "symmetry": "Au (∥ b)", "relative_intensity": 2, "raman_active": false, "kinetic_energy": "O 86%", "motion": "turns PO₄ groups"}, {"frequency_cm-1": 193, "symmetry": "Bg", "relative_intensity": null, "raman_active": true, "kinetic_energy": "O 78%, P 19%", "motion": "shifts PO₄ groups"}, {"frequency_cm-1": 197, "symmetry": "Ag", "relative_intensity": null, "raman_active": true, "kinetic_energy": "O 77%, P 23%", "motion": "shifts PO₄ groups"}, {"frequency_cm-1": 215, "symmetry": "Bu (⊥ b)", "relative_intensity": 4, "raman_active": false, "kinetic_energy": "O 66%, Hf 17%, P 16%", "motion": "shifts PO₄ groups"}, {"frequency_cm-1": 219, "symmetry": "Bu (⊥ b)", "relative_intensity": 18, "raman_active": false, "kinetic_energy": "O 52%, Hf 35%"}, {"frequency_cm-1": 225, "symmetry": "Ag", "relative_intensity": null, "raman_active": true, "kinetic_energy": "O 85%"}, {"frequency_cm-1": 237, "symmetry": "Au (∥ b)", "relative_intensity": 14, "raman_active": false, "kinetic_energy": "O 65%, Hf 25%"}, {"frequency_cm-1": 242, "symmetry": "Bu (⊥ b)", "relative_intensity": 0, "raman_active": false, "kinetic_energy": "O 82%, Hf 18%", "motion": "turns PO₄ groups"}, {"frequency_cm-1": 245, "symmetry": "Au (∥ b)", "relative_intensity": 6, "raman_active": false, "kinetic_energy": "O 64%, Hf 21%"}, {"frequency_cm-1": 247, "symmetry": "Bg", "relative_intensity": null, "raman_active": true, "kinetic_energy": "O 79%, P 21%", "motion": "shifts PO₄ groups"}, {"frequency_cm-1": 266, "symmetry": "Ag", "relative_intensity": null, "raman_active": true, "kinetic_energy": "O 89%"}, {"frequency_cm-1": 284, "symmetry": "Bg", "relative_intensity": null, "raman_active": true, "kinetic_energy": "O 81%, P 18%"}, {"frequency_cm-1": 308, "symmetry": "Au (∥ b)", "relative_intensity": 0, "raman_active": false, "kinetic_energy": "O 68%, Hf 21%"}, {"frequency_cm-1": 310, "symmetry": "Bg", "relative_intensity": null, "raman_active": true, "kinetic_energy": "O 87%"}, {"frequency_cm-1": 321, "symmetry": "Bu (⊥ b)", "relative_intensity": 14, "raman_active": false, "kinetic_energy": "O 55%, Hf 36%"}, {"frequency_cm-1": 355, "symmetry": "Ag", "relative_intensity": null, "raman_active": true, "kinetic_energy": "O 81%, P 19%"}, {"frequency_cm-1": 405, "symmetry": "Bg", "relative_intensity": null, "raman_active": true, "kinetic_energy": "O 99%", "motion": "bends PO₄ groups"}, {"frequency_cm-1": 406, "symmetry": "Bu (⊥ b)", "relative_intensity": 4, "raman_active": false, "kinetic_energy": "O 99%", "motion": "bends PO₄ groups"}, {"frequency_cm-1": 419, "symmetry": "Ag", "relative_intensity": null, "raman_active": true, "kinetic_energy": "O 100%", "motion": "bends PO₄ groups"}, {"frequency_cm-1": 427, "symmetry": "Au (∥ b)", "relative_intensity": 4, "raman_active": false, "kinetic_energy": "O 97%", "motion": "bends PO₄ groups"}, {"frequency_cm-1": 434, "symmetry": "Au (∥ b)", "relative_intensity": 3, "raman_active": false, "kinetic_energy": "O 94%", "motion": "bends PO₄ groups"}, {"frequency_cm-1": 438, "symmetry": "Ag", "relative_intensity": null, "raman_active": true, "kinetic_energy": "O 97%", "motion": "bends PO₄ groups"}, {"frequency_cm-1": 460, "symmetry": "Bu (⊥ b)", "relative_intensity": 0, "raman_active": false, "kinetic_energy": "O 98%", "motion": "bends PO₄ groups"}, {"frequency_cm-1": 464, "symmetry": "Bg", "relative_intensity": null, "raman_active": true, "kinetic_energy": "O 99%", "motion": "bends PO₄ groups"}, {"frequency_cm-1": 528, "symmetry": "Bu (⊥ b)", "relative_intensity": 11, "raman_active": false, "kinetic_energy": "O 70%, P 30%", "motion": "bends PO₄ groups"}, {"frequency_cm-1": 531, "symmetry": "Au (∥ b)", "relative_intensity": 2, "raman_active": false, "kinetic_energy": "O 73%, P 26%", "motion": "bends PO₄ groups"}, {"frequency_cm-1": 545, "symmetry": "Ag", "relative_intensity": null, "raman_active": true, "kinetic_energy": "O 70%, P 30%", "motion": "bends PO₄ groups"}, {"frequency_cm-1": 554, "symmetry": "Bg", "relative_intensity": null, "raman_active": true, "kinetic_energy": "O 75%, P 25%", "motion": "bends PO₄ groups"}, {"frequency_cm-1": 576, "symmetry": "Au (∥ b)", "relative_intensity": 2, "raman_active": false, "kinetic_energy": "O 66%, P 32%", "motion": "bends PO₄ groups"}, {"frequency_cm-1": 577, "symmetry": "Bu (⊥ b)", "relative_intensity": 1, "raman_active": false, "kinetic_energy": "O 68%, P 29%", "motion": "bends PO₄ groups"}, {"frequency_cm-1": 580, "symmetry": "Ag", "relative_intensity": null, "raman_active": true, "kinetic_energy": "O 67%, P 33%", "motion": "bends PO₄ groups"}, {"frequency_cm-1": 585, "symmetry": "Bg", "relative_intensity": null, "raman_active": true, "kinetic_energy": "O 68%, P 31%", "motion": "bends PO₄ groups"}, {"frequency_cm-1": 627, "symmetry": "Bu (⊥ b)", "relative_intensity": 11, "raman_active": false, "kinetic_energy": "O 67%, P 31%", "motion": "bends PO₄ groups"}, {"frequency_cm-1": 639, "symmetry": "Bg", "relative_intensity": null, "raman_active": true, "kinetic_energy": "O 63%, P 37%", "motion": "bends PO₄ groups"}, {"frequency_cm-1": 652, "symmetry": "Ag", "relative_intensity": null, "raman_active": true, "kinetic_energy": "O 76%, P 24%", "motion": "bends PO₄ groups"}, {"frequency_cm-1": 658, "symmetry": "Au (∥ b)", "relative_intensity": 0, "raman_active": false, "kinetic_energy": "O 73%, P 23%", "motion": "bends PO₄ groups"}, {"frequency_cm-1": 940, "symmetry": "Au (∥ b)", "relative_intensity": 100, "raman_active": false, "kinetic_energy": "O 59%, P 41%", "motion": "stretches P–O antisymmetrically"}, {"frequency_cm-1": 943, "symmetry": "Bu (⊥ b)", "relative_intensity": 13, "raman_active": false, "kinetic_energy": "O 60%, P 40%", "motion": "stretches P–O antisymmetrically"}, {"frequency_cm-1": 957, "symmetry": "Bu (⊥ b)", "relative_intensity": 43, "raman_active": false, "kinetic_energy": "O 75%, P 25%", "motion": "stretches P–O"}, {"frequency_cm-1": 963, "symmetry": "Bg", "relative_intensity": null, "raman_active": true, "kinetic_energy": "O 63%, P 37%", "motion": "stretches P–O antisymmetrically"}, {"frequency_cm-1": 968, "symmetry": "Ag", "relative_intensity": null, "raman_active": true, "kinetic_energy": "O 62%, P 38%", "motion": "stretches P–O antisymmetrically"}, {"frequency_cm-1": 983, "symmetry": "Ag", "relative_intensity": null, "raman_active": true, "kinetic_energy": "O 78%, P 22%", "motion": "stretches P–O"}, {"frequency_cm-1": 985, "symmetry": "Au (∥ b)", "relative_intensity": 0, "raman_active": false, "kinetic_energy": "O 84%, P 15%", "motion": "stretches P–O"}, {"frequency_cm-1": 1004, "symmetry": "Bg", "relative_intensity": null, "raman_active": true, "kinetic_energy": "O 98%", "motion": "stretches P–O symmetrically"}, {"frequency_cm-1": 1031, "symmetry": "Au (∥ b)", "relative_intensity": 1, "raman_active": false, "kinetic_energy": "O 74%, P 26%", "motion": "stretches P–O"}, {"frequency_cm-1": 1032, "symmetry": "Bu (⊥ b)", "relative_intensity": 60, "raman_active": false, "kinetic_energy": "O 85%", "motion": "stretches P–O"}, {"frequency_cm-1": 1056, "symmetry": "Ag", "relative_intensity": null, "raman_active": true, "kinetic_energy": "O 87%", "motion": "stretches P–O"}, {"frequency_cm-1": 1118, "symmetry": "Bu (⊥ b)", "relative_intensity": 58, "raman_active": false, "kinetic_energy": "O 58%, P 42%", "motion": "stretches P–O antisymmetrically"}, {"frequency_cm-1": 1127, "symmetry": "Au (∥ b)", "relative_intensity": 3, "raman_active": false, "kinetic_energy": "O 57%, P 43%", "motion": "stretches P–O antisymmetrically"}, {"frequency_cm-1": 1155, "symmetry": "Bg", "relative_intensity": null, "raman_active": true, "kinetic_energy": "O 65%, P 35%", "motion": "stretches P–O antisymmetrically"}, {"frequency_cm-1": 1160, "symmetry": "Bg", "relative_intensity": null, "raman_active": true, "kinetic_energy": "O 63%, P 37%", "motion": "stretches P–O antisymmetrically"}, {"frequency_cm-1": 1204, "symmetry": "Ag", "relative_intensity": null, "raman_active": true, "kinetic_energy": "O 58%, P 42%", "motion": "stretches P–O antisymmetrically"}]}, "ground_state": {"method": "r²SCAN", "program": "dft", "energy_above_hull_meV_per_atom": 4, "magnetic_order": "none"}, "notes_on_the_results": {"notes": ["The Born charges, as means over directions and each element's atoms, are 2.54 for Sr, 5.13 for Hf, 3.85 for P and −1.92 for O. A line's dipole needn't follow from the mean Born charges, since their principal values run from −3.81 to −1.05 for O.", "The remaining notes are on the crystal's structure and ground state.", "Learned potentials relaxed some other structures of this formula and put them higher, and DFT didn't calculate them, so one may still be lower."]}, "run_times": {"this_property": ["r²SCAN DFPT Γ-point phonons, permittivity and Born charges with their ground state (24 atoms, 36 k-points, further k-points of its own for the field's response): 80 s on 16 vCPUs (Intel Xeon)."]}}